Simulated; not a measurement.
{"material": "P4/nmm HfSiS(001) on F-43m GaP(100)", "family": "metals on semiconductors and insulators", "design": {"substrate": "GaP", "film": "HfSiS", "fit": 1}, "method": "One abrupt interface between two stoichiometric slabs in vacuum, at 0 K, with the film strained to the substrate. Indices are on the axes of each space group's standard setting. Each crystal was relaxed beforehand in r²SCAN+rVV10 in VASP. The learned potential PET-MAD ranked its faces and endings, and with D3 chose the arrangement, and but for magnetic metals and some other magnets set the film's thinning and inner displacements and each slab's far face, which DFT holds as they are. r²SCAN+rVV10 in our DFT code (PAW, 480 eV, dipole correction) relaxed up to 6 Å on each side of the interface, and the same atoms of each slab alone, for up to three pairs of endings. The values are those of the pair with the highest work of separation less the cost of its two cuts, which is the potential's less what the bare slabs gain in DFT. Band edges are those of the unstrained bulk crystals in HSE06, plus any spin–orbit shift from r²SCAN in VASP, lined up by the atoms' potentials in each slab's middle, and followed to the interface along any field there.", "check_against_measurements": {"summary": "The barriers were compared with published measurements on 249 pairs, whatever face was measured and with a pair's two barriers related by its measured gap, and were 0.45 eV off for electrons and 0.53 for holes (root mean square), with the largest misses on wide gaps. Their differences between two substrates under one metal beat predicting none, though for electrons only narrowly without the gaps of over 5 eV, but those between two metals on one substrate didn't: they were 0.44 eV off against 0.38, though 70% of those measured at 0.2 eV or more had the right sign. The works were compared with those of 62 pairs, mostly from liquid drops on ceramics or glass and then raised by 28% (the median by which the solid metals' calculated surface energies exceed their liquids' measured surface tensions), and were 0.76 J/m² too high on average, most of all on nitrides, SiC and diamond, and their differences were worse than predicting none (1.04 against 0.54 J/m²). The dipole is unchecked. Where two metals' barriers were calculated to differ by 0.65 eV or more, the measured difference was typically a third of that, so a ranking of metals is the calculation's, and may not hold in real contacts. The 25 electron barriers that were calculated at 0.6 eV or less, with 1.5 eV or more for holes, were 0.5 eV too low on average. About a fifth of the library was added after this comparison: most of its magnets, ordered alloys and semimetals, every crystal of over 24 atoms, and those with Pr, Nd or a noble gas. Eleven electron barriers with those metals, seven of them Cr's, were then 0.77 eV off, or 0.43 without Cr on BN, which was 2.2 eV too low. Three more were stopped unfinished.", "properties": {"electron barrier": {"bar": "missed, with an error in a change of substrate of 0.63 eV, against a bar of 0.40 and 1.31 for predicting no change", "least_change_taken_as_resolved": "0.65 eV"}, "hole barrier": {"bar": "missed, with an error in a change of substrate of 0.80 eV, against a bar of 0.40 and 1.71 for predicting no change", "least_change_taken_as_resolved": "0.8 eV"}}, "failed": {"a barrier's change between two metals on one substrate": "an error of 0.44 eV, against a bar of 0.40 and 0.38 for predicting no change", "work of separation": "an error in a change of 1.04 J/m², against a bar of 0.45 and 0.54 for predicting no change"}}, "known_limit": "Against measurements of liquid metals on crystals with a gap, this method's works of separation did worse than predicting no change. They are those of ideal, clean faces, and can be many times the measured ones, above all on diamond, SiC and nitrides. Our DFT code often warns that a k-mesh, which is shifted off Γ, lacks the crystal's symmetry. For 107 bulk crystals with that warning, the HSE06 gaps were within 0.1 eV of VASP's. Its effect on the slabs is untested.", "warnings": ["Nothing tests how far the two crystals would react in time, or whether this interface could be grown. Other faces, endings or oxygen contents can give very different values."], "caution": "Some of these results are doubtful; see the notes after them.", "substrate": {"formula": "GaP", "space_group": "F-43m", "lattice_lengths_A": [5.434, 5.434, 5.434], "face": "(100)", "cells_in_the_ending": 2, "outer_planes_before_relaxing": "Ga, P₂ at 1.4 Å, Ga₂ at 2.7 Å", "on_the_relaxed_bare_face": "each element's outermost atom lies at a depth of 0.0 Å for Ga and 0.2 Å for P", "hse06_gap_eV": 2.21, "r2scan_rvv10_gap_without_spin_orbit_coupling_eV": 1.79, "spin_orbit_coupling_included": true, "bare_ionisation_energy_eV": 5.29, "bare_electron_affinity_eV": 3.07}, "film": {"formula": "HfSiS", "space_group": "P4/nmm", "lattice_lengths_A": [3.515, 3.515, 7.999], "face": "(001)", "cells_in_the_ending": 1, "outer_planes_before_relaxing": "S, Hf at 0.9 Å", "on_the_relaxed_bare_face": "each element's outermost atom lies at a depth of 0.0 Å for S, 1.0 Å for Hf and 3.2 Å for Si", "note": "The lattice lengths are the unstrained crystal's, and the bare levels the strained film's.", "bare_work_function_eV": 4.71}, "fit": "5 cells of HfSiS(001) on 4 of GaP(100), with [2-10] along [01-1], in 59.1 Å² and 116 atoms; the film is strained by −2.2% and −2.2% in the plane and +2.4% along its normal", "values": {"electron_barrier_eV": 2.05, "hole_barrier_eV": 0.16, "work_of_separation_J_per_m2": 0.32, "shortest_distance_across_A": 2.81, "interface_dipole_eV": -0.42}, "standard_errors": {"electron_barrier_eV": 0.2, "hole_barrier_eV": 0.2, "interface_dipole_eV": 0.2}, "definitions": {"electron_barrier_eV": "The substrate's conduction edge less the Fermi level.", "hole_barrier_eV": "The Fermi level less the substrate's valence edge.", "work_of_separation_J_per_m2": "The energy to part the interface into two relaxed slabs, with the film still strained.", "shortest_distance_across_A": "The shortest distance between an atom of the substrate and one of the film.", "interface_dipole_eV": "How far joining raises the film's levels against the substrate's, from where a common vacuum level puts them.", "standard_errors": "Rough allowances for tied endings, a field in a slab, charge in r²SCAN's bands or a semimetal's gap on the k-mesh. They aren't statistical, and leave out the method's own error."}, "search": ["the learned potential PET-MAD, with D3's dispersion, relaxed 32 placings of 2 pairs of endings, and has a work of separation of 0.32 J/m² for this one", "GaP(100) is made neutral by a partly filled outer plane, and ends, before relaxing and in 2 cells of its face, in Ga, P₂ at 1.4 Å, Ga₂ at 2.7 Å", "HfSiS ends, before relaxing and in one cell of its face, in S, Hf at 0.9 Å"], "other_endings": ["in the same DFT with GaP ending in P, Ga₂ at 1.4 Å, P₂ at 2.7 Å, which ranks 0.30 J/m² behind: electron barrier 1.26 eV, hole barrier 0.96 eV, dipole −1.03 eV and work of separation 0.38 J/m², with a bare ionisation energy of 6.70 eV for GaP and S–P nearest across (its joined cell's furthest atom, of P, moved 0.70 Å; less sure, for states deep in a bare slab's gap)"], "bonding": "shortest distance across 2.81 Å (S–Ga, the film's atom first); contacts within 1.17 times their covalent radii and 0.7 Å of both atoms' shortest: none", "structure": {"cell_A": [[0.0, 7.685, 0.0], [-7.685, 0.0, 0.0], [0.0, 0.0, 48.0]], "symbols": "Ga P P Ga Ga P P Ga Ga P P Ga Ga P P Ga Ga P P Ga Ga P P Ga Ga P P Ga Ga P P Ga Ga P P Ga Ga P P Ga Ga P P Ga Ga P P Ga Ga P P Ga Ga P P Ga S Hf Si Si Hf S S Hf Si Si Hf S S Hf Si Si Hf S S Hf Si Si Hf S S Hf Si Si Hf S S Hf Si Si Hf S S Hf Si Si Hf S S Hf Si Si Hf S S Hf Si Si Hf S S Hf Si Si Hf S", "substrate_atoms": 56, "positions_from_the_learned_potential_A": [[-1.92, 5.77, 6.97], [-1.92, 3.59, 7.1], [-5.76, 4.1, 7.1], [-3.84, 3.84, 8.54], [-7.68, 3.84, 8.54], [-0.0, 5.76, 9.93], [-7.68, 1.92, 9.93], [-5.76, 1.92, 11.28], [-1.92, 1.92, 11.28], [-1.92, 3.84, 12.64], [-5.76, 3.84, 12.64], [-0.0, 0.0, 14.0], [0.0, 3.84, 14.0], [-7.69, 5.76, 15.35], [-7.69, 1.92, 15.35], [-1.92, 5.76, 16.71], [-1.92, 1.92, 16.71], [-1.92, 3.84, 18.07], [-5.76, 3.84, 18.07], [-7.68, 0.01, 19.44], [-7.68, 3.83, 19.44], [-7.67, 5.76, 20.76], [-7.68, 1.93, 20.8], [-5.76, 1.92, 22.22], [-5.76, 5.77, 22.16], [-2.1, 3.88, 23.53], [-5.45, 3.87, 23.6], [-7.62, 4.05, 24.1], [-5.76, 1.92, 6.97], [-5.76, 7.43, 7.1], [-1.92, 0.25, 7.1], [-7.68, 7.68, 8.54], [-3.84, 7.68, 8.54], [-3.84, 1.92, 9.93], [-3.84, 5.76, 9.93], [-1.92, 5.76, 11.28], [-5.76, 5.76, 11.28], [-5.76, 0.0, 12.64], [-1.92, 0.0, 12.64], [-3.84, 3.84, 14.0], [-3.84, 0.0, 14.0], [-3.84, 1.92, 15.35], [-3.84, 5.76, 15.35], [-5.76, 1.92, 16.71], [-5.76, 5.76, 16.71], [-5.76, 0.0, 18.07], [-1.92, 0.0, 18.07], [-3.85, 3.83, 19.44], [-3.84, 0.01, 19.44], [-3.85, 1.92, 20.81], [-3.86, 5.77, 20.76], [-1.92, 5.77, 22.1], [-1.92, 1.92, 22.18], [-6.08, 7.67, 23.6], [-1.75, 7.65, 23.54], [-3.91, 7.47, 24.09], [-0.38, 2.7, 41.03], [-7.3, 5.0, 40.02], [-1.16, 4.23, 37.9], [-6.54, 3.46, 37.9], [-0.39, 2.69, 35.76], [-7.3, 5.0, 34.83], [-0.39, 2.7, 32.83], [-7.31, 5.0, 31.89], [-1.16, 4.24, 29.76], [-6.54, 3.47, 29.75], [-0.4, 2.68, 27.66], [-7.35, 4.98, 26.55], [-5.0, 4.24, 41.03], [-4.23, 6.54, 40.02], [-5.77, 5.77, 37.9], [-3.46, 5.0, 37.9], [-5.0, 4.23, 35.76], [-4.23, 6.54, 34.83], [-5.0, 4.23, 32.83], [-4.23, 6.54, 31.89], [-5.77, 5.77, 29.72], [-3.47, 5.0, 29.75], [-4.99, 4.22, 27.6], [-4.19, 6.56, 26.55], [-6.53, 7.31, 41.03], [-5.76, 1.93, 40.02], [-7.3, 1.16, 37.9], [-5.0, 0.39, 37.9], [-6.54, 7.3, 35.76], [-5.77, 1.93, 34.83], [-6.54, 7.31, 32.83], [-5.77, 1.93, 31.89], [-7.3, 1.16, 29.76], [-5.0, 0.39, 29.75], [-6.54, 7.33, 27.6], [-5.77, 1.93, 26.62], [-3.46, 1.16, 41.03], [-2.69, 3.47, 40.02], [-4.23, 2.7, 37.9], [-1.93, 1.93, 37.9], [-3.46, 1.16, 35.76], [-2.69, 3.46, 34.83], [-3.46, 1.16, 32.83], [-2.69, 3.46, 31.89], [-4.24, 2.7, 29.76], [-1.93, 1.93, 29.77], [-3.45, 1.18, 27.65], [-2.7, 3.45, 26.67], [-1.92, 5.77, 41.03], [-1.15, 0.39, 40.02], [-2.69, 7.31, 37.9], [-0.39, 6.54, 37.9], [-1.93, 5.77, 35.76], [-1.16, 0.39, 34.83], [-1.93, 5.77, 32.83], [-1.16, 0.39, 31.89], [-2.69, 7.31, 29.76], [-0.39, 6.54, 29.75], [-1.93, 5.77, 27.63], [-1.15, 0.41, 26.67]], "relaxed_positions_A": [[-1.92, 5.77, 6.97], [-1.92, 3.59, 7.1], [-5.76, 4.1, 7.1], [-3.84, 3.84, 8.54], [-7.68, 3.84, 8.54], [-0.0, 5.76, 9.93], [-7.68, 1.92, 9.93], [-5.76, 1.92, 11.28], [-1.92, 1.92, 11.28], [-1.92, 3.84, 12.64], [-5.76, 3.84, 12.64], [0.0, 0.0, 14.0], [0.0, 3.84, 14.0], [-7.69, 5.76, 15.35], [-7.69, 1.92, 15.35], [-1.92, 5.76, 16.71], [-1.92, 1.92, 16.71], [-1.92, 3.84, 18.07], [-5.76, 3.84, 18.07], [-7.68, 0.02, 19.44], [-7.68, 3.84, 19.43], [-7.67, 5.76, 20.76], [-7.67, 1.93, 20.81], [-5.76, 1.92, 22.22], [-5.76, 5.76, 22.16], [-2.13, 3.88, 23.55], [-5.45, 3.87, 23.62], [-7.64, 4.01, 23.99], [-5.76, 1.92, 6.97], [-5.76, 7.43, 7.1], [-1.92, 0.25, 7.1], [-7.68, 7.68, 8.54], [-3.84, 7.68, 8.54], [-3.84, 1.92, 9.93], [-3.84, 5.76, 9.93], [-1.92, 5.76, 11.28], [-5.76, 5.76, 11.28], [-5.76, 0.0, 12.64], [-1.92, 0.0, 12.64], [-3.84, 3.84, 14.0], [-3.84, 0.0, 14.0], [-3.84, 1.92, 15.35], [-3.84, 5.76, 15.35], [-5.76, 1.92, 16.71], [-5.76, 5.76, 16.71], [-5.76, 0.0, 18.07], [-1.92, 0.0, 18.07], [-3.85, 3.82, 19.44], [-3.84, 0.01, 19.43], [-3.85, 1.91, 20.81], [-3.86, 5.76, 20.76], [-1.92, 5.76, 22.1], [-1.92, 1.92, 22.17], [-6.08, 7.66, 23.62], [-1.71, 7.65, 23.56], [-3.89, 7.52, 23.99], [-0.39, 2.7, 41.13], [-7.3, 5.0, 40.12], [-1.16, 4.23, 38.0], [-6.54, 3.47, 38.0], [-0.39, 2.69, 35.86], [-7.31, 5.0, 34.92], [-0.39, 2.7, 32.93], [-7.31, 5.0, 31.99], [-1.16, 4.24, 29.84], [-6.54, 3.47, 29.83], [-0.39, 2.68, 27.71], [-7.35, 4.99, 26.61], [-5.0, 4.24, 41.13], [-4.23, 6.54, 40.12], [-5.77, 5.77, 38.0], [-3.46, 5.0, 38.0], [-5.0, 4.23, 35.86], [-4.23, 6.54, 34.92], [-5.0, 4.23, 32.93], [-4.23, 6.54, 31.99], [-5.77, 5.77, 29.81], [-3.47, 5.0, 29.82], [-5.0, 4.22, 27.67], [-4.19, 6.55, 26.61], [-6.53, 7.31, 41.13], [-5.76, 1.93, 40.12], [-7.31, 1.16, 38.0], [-5.0, 0.39, 38.0], [-6.54, 7.31, 35.86], [-5.77, 1.93, 34.92], [-6.54, 7.31, 32.93], [-5.77, 1.93, 31.99], [-7.3, 1.16, 29.83], [-5.0, 0.39, 29.83], [-6.54, 7.32, 27.67], [-5.77, 1.93, 26.67], [-3.46, 1.16, 41.13], [-2.69, 3.47, 40.12], [-4.23, 2.7, 38.0], [-1.93, 1.93, 38.0], [-3.46, 1.16, 35.86], [-2.69, 3.46, 34.92], [-3.46, 1.16, 32.93], [-2.69, 3.46, 31.99], [-4.24, 2.7, 29.83], [-1.93, 1.93, 29.84], [-3.46, 1.17, 27.71], [-2.71, 3.45, 26.72], [-1.92, 5.77, 41.13], [-1.15, 0.39, 40.12], [-2.69, 7.31, 38.0], [-0.39, 6.54, 38.0], [-1.93, 5.77, 35.86], [-1.16, 0.39, 34.92], [-1.93, 5.77, 32.93], [-1.16, 0.39, 31.99], [-2.69, 7.3, 29.84], [-0.38, 6.54, 29.82], [-1.93, 5.77, 27.7], [-1.14, 0.41, 26.72]], "largest_force_eV_per_A": 0.016}, "notes_on_the_results": {"warnings": ["GaP's bare levels, and so the dipole, are those of its partly filled plane, and may be far from a real surface's. So may the line-up, where the crystals hardly bond.", "The Fermi level has reached r²SCAN's own valence band, whose carriers hold it back, so the barriers are less sure. The edges are read just behind the relaxed atoms.", "HfSiS has few states at its Fermi level, which its faces, strain or doping can therefore move, and it's calculated without spin–orbit coupling."]}, "run_times": ["structure search with the learned potential PET-MAD and D3 (116 atoms): 223 s on 16 vCPUs (AMD EPYC).", "r²SCAN+rVV10 potentials and edges of a bulk crystal in our DFT code (2 atoms): 3 s on 16 vCPUs (AMD EPYC).", "HSE06 band edges of a bulk crystal in our DFT code (2 atoms): 8 s on 16 vCPUs (Intel Xeon).", "r²SCAN+rVV10 relaxation of a slab in our DFT code, 5 runs (56 to 116 atoms): 41 to 441 s each on 16 vCPUs (AMD EPYC, Intel Xeon).", "r²SCAN+rVV10 single point of a slab in our DFT code, 2 runs (116 atoms): 400 to 406 s each on 60 vCPUs (Intel Xeon).", "r²SCAN+rVV10 single point of a slab in our DFT code, 3 runs (56 to 60 atoms): 145 to 541 s each on 16 vCPUs (Intel Xeon)."]}